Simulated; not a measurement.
{"formula": "Fr2S2", "space_group": "Immm", "property": "phonon spectrum", "method": {"name": "harmonic phonons by finite displacements in r²SCAN+rVV10", "program": "The DFT code for the forces and phonopy 4.13 for the interpolation, with our own scripts for the force constants and sums", "known_error": "In our tests of r²SCAN on insulators without moments, the highest optical frequency at Γ, without any longitudinal shift, was typically 1.3% from the measured one (91 crystals) and the entropy at 298 K 1.2% (62), with nine in ten within about 6 and 4%, but one soft polar mode was 30% too low."}, "notes": ["The force constants are from frozen waves at 12 distinct wavevectors, on a superlattice that is at least 17 Å across.", "The LO–TO splitting is from Born charges and ε∞ found by perturbation theory with r²SCAN.", "The sums over the modes are given whether or not the crystal survives to each temperature, and leave out anharmonicity and thermal expansion.", "An instability between the calculated wavevectors could be missed, as could a weak one to a uniform strain.", "The Debye temperature is that of a Debye spectrum with the same mean frequency, and can lie far from the usual one, which rests on the sound waves.", "The dispersion's lines are in the reciprocal axes of the conventional cell, and run from Γ up to the wave that doubles the primitive cell. A point with * is interpolated, which is least sure for the lowest branches, and can make a real mode imaginary. At ζ = 0 the longitudinal modes have their shift for that direction.", "Wavevectors q are in the reciprocal axes of the conventional cell.", "The vibrations are calculated without spin–orbit coupling, which can shift them with such heavy atoms.", "The remaining notes are on the crystal's structure and ground state.", "Nearly all the compounds of Fr from which the hull is built are copies of like elements' compounds, so a missing competing phase is likelier than usual.", "The gap in r²SCAN+rVV10 is typically 20 to 30% too narrow, by our tests."], "caution": "Some of these results are doubtful; see the notes after them.", "structure": {"cell": {"a": 5.124, "b": 7.603, "c": 8.94}, "sites": [["Fr", "4i", 0, 0, 0.2556], ["S", "4g", 0, 0.361, 0]], "relaxed_in": "r²SCAN+rVV10", "starting_structure": "a guess, made by putting other elements into another crystal's structure, with its cell estimated from like compounds, by learned potentials and a fit to DFT's volumes"}, "values": {"has_imaginary_modes": null, "highest_frequency_cm-1": 482, "optical_frequencies_at_gamma_cm-1": [39, 46, 54, 111, 112, 121, 125, 141, 482], "frequencies_at_zone_boundary_cm-1": {"q = (0, 1/2, 1/2)": [7, 17, 43, 45, 48, 55, 108, 113, 120, 140, 143, 482], "q = (0, 0, 1)": [11, 36, 37, 43, 52, 63, 101, 108, 119, 144, 146, 481], "q = (1/2, 0, 1/2)": [23, 33, 41, 44, 49, 57, 108, 113, 118, 138, 146, 481], "q = (1/2, 1/2, 0)": [27, 35, 40, 40, 44, 57, 109, 114, 116, 142, 146, 481]}, "dispersion_cm-1": {"(ζ, 0, 0)": {"ζ = 0": [0, 0, 0, 39, 46, 54, 111, 112, 125, 141, 161, 482], "ζ = 1/4*": [10, 11, 27, 42, 47, 54, 112, 113, 120, 143, 155, 481], "ζ = 1/2": [30, 31, 42, 43, 44, 55, 108, 113, 118, 142, 146, 481], "ζ = 3/4*": [35, 37, 39, 45, 46, 59, 106, 107, 129, 132, 145, 481], "ζ = 1": [11, 36, 37, 43, 52, 63, 101, 108, 119, 144, 146, 481]}, "(0, ζ, 0)": {"ζ = 0": [0, 0, 0, 39, 46, 54, 111, 121, 125, 141, 146, 482], "ζ = 1/4*": [6, 13, 25, 40, 46, 55, 110, 121, 126, 141, 141, 482], "ζ = 1/2": [9, 26, 40, 44, 45, 57, 108, 120, 128, 130, 143, 482], "ζ = 3/4*": [10, 34, 38, 43, 54, 61, 104, 114, 118, 139, 146, 481], "ζ = 1": [11, 36, 37, 43, 52, 63, 101, 108, 119, 144, 146, 481]}, "(0, 0, ζ)": {"ζ = 0": [0, 0, 0, 39, 46, 54, 111, 112, 121, 141, 159, 482], "ζ = 1/4*": [1, 10, 19, 42, 46, 53, 110, 112, 121, 141, 157, 482], "ζ = 1/2": [5, 22, 35, 45, 48, 53, 106, 111, 120, 143, 152, 481], "ζ = 3/4*": [9, 32, 38, 44, 51, 59, 103, 109, 120, 145, 146, 481], "ζ = 1": [11, 36, 37, 43, 52, 63, 101, 108, 119, 144, 146, 481]}}, "density_of_states": {"bin_width_cm-1": 25, "percent_of_modes": [9, 31, 10, 0, 24, 18, 1, 0, 0, 0, 0, 0, 0, 0, 0, 0, 0, 0, 0, 8]}, "mean_frequency_cm-1": 112, "mean_frequency_by_element_cm-1": {"Fr": 43, "S": 180}, "debye_temperature_of_the_mean_frequency_K": 214, "widest_gap_cm-1": 320, "branch_groups": [{"branches": 6, "range_cm-1": [0, 63], "kinetic_energy_percent": {"Fr": 95}}, {"branches": 5, "range_cm-1": [101, 161], "kinetic_energy_percent": {"S": 94}}, {"branches": 1, "range_cm-1": [481, 482], "kinetic_energy_percent": {"S": 100}}], "zero_point_energy_meV_per_atom": 20.8, "vibrational_free_energy_meV_per_atom": {"50 K": 18, "100 K": 7, "200 K": -29, "298 K": -77, "600 K": -266, "1000 K": -576}, "vibrational_entropy_J_per_K_mol_atoms": {"50 K": 14.3, "100 K": 26.6, "200 K": 41.7, "298 K": 51.0, "600 K": 68.0, "1000 K": 80.7}, "isochoric_heat_capacity_J_per_K_mol_atoms": {"50 K": 15.1, "100 K": 20.2, "200 K": 22.9, "298 K": 23.9, "600 K": 24.6, "1000 K": 24.8}, "isochoric_specific_heat_at_298_K_J_per_g_K": 0.187, "mean_on_site_force_constant_N_per_m": {"Fr": 31, "S": 97}, "rms_displacement_along_one_axis_at_298_K_Å": null, "rms_displacement_along_one_axis_at_0_K_Å": null, "rms_displacement_by_axis_at_298_K_Å": null}, "ground_state": {"method": "r²SCAN+rVV10", "program": "dft", "energy_above_hull_meV_per_atom": 9, "magnetic_order": "none"}, "notes_on_the_results": {"notes": ["The optical frequencies at Γ are without the shift of the longitudinal modes, which takes none above the highest.", "The zone's boundary is listed only where a wave doubles the cell. The softest mode there has 87% of its kinetic energy on Fr and 13% on S, and moves the atoms mostly along a.", "A mode at Γ or on the zone's boundary is too soft, beside the calculation's noise, to be sure of its frequency or that it's real, so the displacements are unsettled and may be far off, and the sums at 50 to 200 K are less sure than the rest.", "The remaining notes are on the crystal's structure and ground state.", "The crystal lies 9 meV per atom above another structure of this formula, one built by analogy with a form of NaS, in space group P6_3/mmc."]}, "run_times": {"this_property": ["r²SCAN+rVV10 single point, 7 runs (4 atoms, 192 k-points): 73 s to 3.6 min each on 4 vCPUs (Intel Xeon), summing to 21 min.", "r²SCAN+rVV10 single point, 38 runs: from 54 s (8 atoms, 96 k-points) to 5.3 min (16 atoms, 48 k-points) on 16 vCPUs, summing to 1.8 h.", "r²SCAN DFPT permittivity and Born charges with their ground state (4 atoms, 96 k-points, 384-point k-mesh for the field's response in a reduced basis, 896-point k-mesh for the sum of the electric susceptibility): 5.0 min on 4 vCPUs (Intel Xeon).", "phonopy, phonon spectrum and thermal properties from given force constants (4 atoms): 2 s on 4 vCPUs (AMD EPYC).", "phonopy, phonon density of states from given force constants (4 atoms): 2 s on 4 vCPUs (AMD EPYC).", "phonopy, phonon dispersion from given force constants (4 atoms): 2 s on 4 vCPUs (AMD EPYC).", "Together these used 31 vCPU-hours."]}}